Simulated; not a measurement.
{"formula": "Sr6SbS4", "space_group": "Cmcm", "property": "Bader charges", "method": {"name": "r²SCAN+rVV10, with Bader's analysis of the density", "program": "our DFT code", "known_error": "In our tests on over 100 crystals, our DFT code's and VASP's mean charges of an element differed by 0.01 e in the median, and by about 0.3 e at most, in perchlorates, where our DFT code's match a calculation with all the electrons."}, "notes": ["Sites are numbered by element in the order of the structure's list, and are given only where an element's atoms differ by 0.05 e or more.", "A Bader charge is not an oxidation state: in a salt it's usually smaller, and in an alloy it also counts how the atoms share the space.", "Our own script averages the atoms' charges, and gives any maximum of the density on a bond between two like atoms of a non-metal or metalloid to those atoms.", "Electrons between the atoms, as in an electride, count as an atom's unless the density has a maximum there.", "The values leave out spin–orbit coupling.", "The remaining notes are on the crystal's structure and ground state.", "r²SCAN+rVV10 can give a metal moments that are too large, or that the real one lacks, and can choose the wrong order."], "caution": "The crystal's structure or ground state is in some doubt; see the notes after the results.", "structure": {"cell": {"a": 4.382, "b": 14.07, "c": 21.668}, "sites": [["Sr", "4a", 0, 0, 0], ["Sr", "4c", 0, 0.1655, 0.25], ["Sr", "8f", 0, 0.2716, 0.5851], ["Sr", "8f", 0, 0.4587, 0.1627], ["Sb", "4c", 0, 0.8393, 0.25], ["S", "8f", 0, 0.0938, 0.1212], ["S", "8f", 0, 0.3626, 0.0414]], "relaxed_in": "r²SCAN+rVV10", "starting_structure": "a guess, made by putting other elements into a known structure and scaling its cell"}, "values": {"mean_charges_e": {"Sr": 1.43, "Sb": -2.06, "S": -1.55}, "charges_of_unlike_sites_e": {"Sr1": 1.52, "Sr2": 1.31, "Sr3": 1.51, "Sr4": 1.36}, "mean_basin_volumes_Å3": {"Sr": 20.8, "Sb": 57.8, "S": 36.3}, "electrons_outside_the_atoms_per_formula_unit": 0.32}, "ground_state": {"method": "r²SCAN+rVV10", "program": "our DFT code", "energy_above_hull_meV_per_atom": 46, "magnetic_order": "ferromagnetic", "kind_of_order_is_decided_in_this_method": false}, "notes_on_the_results": {"notes": ["The density has maxima away from the nuclei, whose 0.32 electrons per formula unit belong to no atom.", "The remaining notes are on the crystal's structure and ground state.", "The magnetic order is undecided, since a rougher run with opposed spins, which are slight within the atomic spheres, ended near or below parallel spins and wasn't followed up.", "The ground state's bands, in r²SCAN+rVV10, touch or overlap only slightly, and that functional can close a real gap."]}, "run_times": {"this_property": ["Our DFT code, r²SCAN+rVV10 single point with Bader charges (22 atoms, 160 k-points, spin-polarised): 1.9 min on 16 vCPUs (Intel Xeon)."]}}